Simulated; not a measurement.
{"formula": "HgV2O2F8", "space_group": "P-1", "property": "orbital make-up of the electronic states", "method": {"name": "r²SCAN+rVV10, with Löwdin's projections of the states", "program": "our DFT code", "known_error": "In our tests on 61 crystals, our DFT code and VASP agreed within 0.05 eV on a centre and 1 point on a share nine times in ten, but another choice of orbitals often changes a share by 10 to 60% of itself, and typically moves a centre by 0.1 eV, or by 0.3 for an early metal's d and 0.7 for a metal's p."}, "notes": ["Our DFT code projects the states on free atoms' orbitals, made orthogonal by Löwdin's method, and our own script averages over energy, so counts and shares are approximate.", "A shell's centre is the mean energy of the middle 80% of its filled states, over all its element's atoms, and its marks are the means around their 10% and 90% points. Its count includes its share of the bonds, so a formally empty shell has one too.", "What a shell has below the lowest energy that is counted, as in the 2s bands of N, O and F, is left out, so its count can be short.", "Energies are from the valence-band top, and states are counted down to −12 eV, or −17 for Hg 5d. A shell may have gaps between its marks, so its centre is a mean and needn't be a level. Weight in a distant band can pull a mark far out, and the centre too.", "The shares of the highest filled and the lowest empty state are means over any states that are degenerate with them. Those within 0.3 eV can differ, since a flatter band nearby can outweigh that state.", "The rest of the states lies in shells that aren't named, such as most elements' outer s, or in no orbital, as between the atoms. Most metals' empty p shells aren't projected on, so their neighbours' counts and shares take in part of that weight.", "These states are calculated without spin–orbit coupling, which would split Hg 5d.", "The remaining notes are on the crystal's structure and ground state.", "In our tests on thirteen oxides of pentavalent V, the gap in r²SCAN was from 13% narrower than the measured one to 30% wider, and more often wider."], "caution": "The crystal's structure or ground state is in some doubt; see the notes after the results.", "structure": {"cell": {"a": 4.799, "b": 5.262, "c": 7.022, "alpha": 73.91, "beta": 73.34, "gamma": 87.93}, "sites": [["Hg", "1a", 0, 0, 0], ["V", "2i", 0.3522, 0.3468, 0.2581], ["O", "2i", 0.3918, 0.2758, 0.478], ["F", "2i", 0.0298, 0.1574, 0.2873], ["F", "2i", 0.1484, 0.6407, 0.2493], ["F", "2i", 0.3199, 0.4443, 0.9093], ["F", "2i", 0.4493, 0.9237, 0.8419]], "relaxed_in": "r²SCAN+rVV10", "starting_structure": "a guess, made by putting other elements into another crystal's structure, and relaxing or resizing it with learned potentials"}, "values": {"filled_shells": {"Hg 5d": {"electrons_per_atom": 9.9, "centre_eV": -3.28, "lower_mark_eV": -4.8, "upper_mark_eV": -1.0}, "V 3d": {"electrons_per_atom": 2.8, "centre_eV": -2.8, "lower_mark_eV": -4.4, "upper_mark_eV": -0.8}, "O 2p": {"electrons_per_atom": 4.3, "centre_eV": -1.19, "lower_mark_eV": -2.9, "upper_mark_eV": -0.2}, "F 2p": {"electrons_per_atom": 5.5, "centre_eV": -2.31, "lower_mark_eV": -4.3, "upper_mark_eV": -0.7}}, "shares_within_0.3_eV_of_the_valence_band_top_percent": {"F 2p": 47, "O 2p": 34, "Hg 5d": 11, "V 3d": 6, "the rest": 1}, "shares_within_0.3_eV_of_the_conduction_band_bottom_percent": {"V 3d": 78, "F 2p": 17, "the rest": 5}, "shares_of_the_highest_filled_state_percent": {"F 2p": 64, "Hg 5d": 24, "O 2p": 9, "V 3d": 1, "the rest": 1}, "shares_of_the_lowest_empty_state_percent": {"V 3d": 69, "F 2p": 11, "O 2p": 1, "the rest": 19}}, "ground_state": {"method": "r²SCAN+rVV10", "program": "our DFT code", "energy_above_hull_meV_per_atom": 0, "magnetic_order": "none"}, "notes_on_the_results": {"notes": ["The remaining notes are on the crystal's structure and ground state.", "The crystal's relaxation moved far from the starting structure."]}, "run_times": {"this_property": ["Our DFT code, r²SCAN+rVV10 single point with density of states (13 atoms, 120 k-points, 1,188-point k-mesh for the density of states): 20 s on 16 vCPUs (AMD EPYC)."]}}